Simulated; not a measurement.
{"material": "P4₂/mnm IrO₂(110) on P4/nmm ThOS(001)", "family": "metals on semiconductors and insulators", "design": {"substrate": "ThOS", "film": "IrO2", "fit": 1}, "method": "One abrupt interface between two stoichiometric slabs in vacuum, at 0 K, with the film strained to the substrate. Indices are on the axes of each space group's standard setting. Each crystal was relaxed beforehand in r²SCAN+rVV10 in VASP. The learned potential PET-MAD ranked its faces and endings, and with D3 chose the arrangement, and but for magnetic metals and some other magnets set the film's thinning and inner displacements and each slab's far face, which DFT holds as they are. r²SCAN+rVV10 in our DFT code (PAW, 480 eV, dipole correction) relaxed up to 6 Å on each side of the interface, and the same atoms of each slab alone, for up to three pairs of endings. The values are those of the pair with the highest work of separation less the cost of its two cuts, which is the potential's less what the bare slabs gain in DFT. Band edges are those of the unstrained bulk crystals in HSE06, plus any spin–orbit shift from r²SCAN in VASP, lined up by the atoms' potentials in each slab's middle, and followed to the interface along any field there.", "check_against_measurements": {"summary": "The barriers were compared with published measurements on 249 pairs, whatever face was measured and with a pair's two barriers related by its measured gap, and were 0.45 eV off for electrons and 0.53 for holes (root mean square), with the largest misses on wide gaps. Their differences between two substrates under one metal beat predicting none, though for electrons only narrowly without the gaps of over 5 eV, but those between two metals on one substrate didn't: they were 0.44 eV off against 0.38, though 70% of those measured at 0.2 eV or more had the right sign. The works were compared with those of 62 pairs, mostly from liquid drops on ceramics or glass and then raised by 28% (the median by which the solid metals' calculated surface energies exceed their liquids' measured surface tensions), and were 0.76 J/m² too high on average, most of all on nitrides, SiC and diamond, and their differences were worse than predicting none (1.04 against 0.54 J/m²). The dipole is unchecked. Where two metals' barriers were calculated to differ by 0.65 eV or more, the measured difference was typically a third of that, so a ranking of metals is the calculation's, and may not hold in real contacts. The 25 electron barriers that were calculated at 0.6 eV or less, with 1.5 eV or more for holes, were 0.5 eV too low on average. About a fifth of the library was added after this comparison: most of its magnets, ordered alloys and semimetals, every crystal of over 24 atoms, and those with Pr, Nd or a noble gas. Eleven electron barriers with those metals, seven of them Cr's, were then 0.77 eV off, or 0.43 without Cr on BN, which was 2.2 eV too low. Three more were stopped unfinished.", "properties": {"electron barrier": {"bar": "missed, with an error in a change of substrate of 0.63 eV, against a bar of 0.40 and 1.31 for predicting no change", "least_change_taken_as_resolved": "0.65 eV"}, "hole barrier": {"bar": "missed, with an error in a change of substrate of 0.80 eV, against a bar of 0.40 and 1.71 for predicting no change", "least_change_taken_as_resolved": "0.8 eV"}}, "failed": {"a barrier's change between two metals on one substrate": "an error of 0.44 eV, against a bar of 0.40 and 0.38 for predicting no change", "work of separation": "an error in a change of 1.04 J/m², against a bar of 0.45 and 0.54 for predicting no change"}}, "known_limit": "Against measurements of liquid metals on crystals with a gap, this method's works of separation did worse than predicting no change. They are those of ideal, clean faces, and can be many times the measured ones, above all on diamond, SiC and nitrides.", "warnings": ["Nothing tests how far the two crystals would react in time, or whether this interface could be grown. Other faces, endings or oxygen contents can give very different values."], "substrate": {"formula": "ThOS", "space_group": "P4/nmm", "lattice_lengths_A": [3.967, 3.967, 6.753], "face": "(001)", "cells_in_the_ending": 1, "outer_planes_before_relaxing": "S, Th at 1.1 Å, O₂ at 2.4 Å", "on_the_relaxed_bare_face": "each element's outermost atom lies at a depth of 0.0 Å for S, 1.2 Å for Th and 2.5 Å for O", "hse06_gap_eV": 1.85, "r2scan_rvv10_gap_without_spin_orbit_coupling_eV": 1.46, "spin_orbit_coupling_included": true, "bare_ionisation_energy_eV": 6.82, "bare_electron_affinity_eV": 4.98}, "film": {"formula": "IrO2", "space_group": "P4_2/mnm", "lattice_lengths_A": [4.47, 4.47, 3.159], "face": "(110)", "cells_in_the_ending": 1, "outer_planes_before_relaxing": "O, Ir₂O₂ at 1.2 Å, O at 2.4 Å", "on_the_relaxed_bare_face": "each element's outermost atom lies at a depth of 0.0 Å for O and 1.2 Å for Ir", "note": "The lattice lengths are the unstrained crystal's, and the bare levels the strained film's.", "bare_work_function_eV": 6.02}, "fit": "4 cells of IrO₂(110) on 5 of ThOS(001), with [1-1-2] along [120], in 78.7 Å² and 216 atoms; the film is strained by −0.7% and −0.8% in the plane and +0.4% along its normal", "values": {"electron_barrier_eV": 0.83, "hole_barrier_eV": 1.01, "work_of_separation_J_per_m2": 1.18, "shortest_distance_across_A": 2.35, "interface_dipole_eV": 0.21}, "standard_errors": {}, "definitions": {"electron_barrier_eV": "The substrate's conduction edge less the Fermi level.", "hole_barrier_eV": "The Fermi level less the substrate's valence edge.", "work_of_separation_J_per_m2": "The energy to part the interface into two relaxed slabs, with the film still strained.", "shortest_distance_across_A": "The shortest distance between an atom of the substrate and one of the film.", "interface_dipole_eV": "How far joining raises the film's levels against the substrate's, from where a common vacuum level puts them."}, "search": ["the learned potential PET-MAD, with D3's dispersion, relaxed 32 placings, and has a work of separation of 1.18 J/m² for this one", "ThOS ends, before relaxing and in one cell of its face, in S, Th at 1.1 Å, O₂ at 2.4 Å", "IrO₂ ends, before relaxing and in one cell of its face, in O, Ir₂O₂ at 1.2 Å, O at 2.4 Å"], "other_endings": [], "bonding": "shortest distance across 2.35 Å (Ir–S, the film's atom first); contacts within 1.17 times their covalent radii and 0.7 Å of both atoms' shortest: Ir–S 3.8 per nm² at 2.35–2.40 Å, O–Th 7.6 per nm² at 2.57–3.17 Å, Ir–Th 1.3 per nm² at 3.98 Å", "structure": {"cell_A": [[3.967, 7.934, 0.0], [-7.934, 3.967, 0.0], [0.0, 0.0, 51.84]], "symbols": "S Th O O Th S S Th O O Th S S Th O O Th S S Th O O Th S S Th O O Th S S Th O O Th S S Th O O Th S S Th O O Th S S Th O O Th S S Th O O Th S S Th O O Th S S Th O O Th S S Th O O Th S S Th O O Th S S Th O O Th S S Th O O Th S S Th O O Th S S Th O O Th S S Th O O Th S S Th O O Th S O Ir Ir O O O O Ir Ir O O O O Ir Ir O O O O Ir Ir O O O O Ir Ir O O O O Ir Ir O O O O Ir Ir O O O O Ir Ir O O O O Ir Ir O O O O Ir Ir O O O O Ir Ir O O O O Ir Ir O O O O Ir Ir O O O O Ir Ir O O O O Ir Ir O O O O Ir Ir O O O", "substrate_atoms": 120, "positions_from_the_learned_potential_A": [[-1.99, 3.97, 6.71], [-3.97, 5.95, 7.84], [-3.96, 3.97, 9.17], [-1.98, 5.95, 9.17], [-1.98, 3.97, 10.51], [-3.97, 5.95, 11.59], [-1.98, 3.97, 13.47], [-3.97, 5.95, 14.56], [-3.97, 3.97, 15.91], [-1.98, 5.95, 15.91], [-1.98, 3.97, 17.26], [-3.97, 5.95, 18.35], [-1.98, 3.97, 20.22], [-3.97, 5.95, 21.31], [-3.97, 3.97, 22.66], [-1.98, 5.95, 22.66], [-1.98, 3.97, 24.01], [-3.97, 5.95, 25.1], [-1.98, 3.97, 26.98], [-4.02, 6.02, 28.09], [-4.01, 4.12, 29.43], [-2.07, 5.96, 29.27], [-1.98, 3.97, 30.58], [-3.43, 6.23, 32.05], [-1.99, 7.94, 6.71], [-3.97, 9.92, 7.84], [-3.96, 7.93, 9.17], [-1.98, 9.92, 9.17], [-1.98, 7.94, 10.51], [-3.97, 9.92, 11.59], [-1.98, 7.93, 13.47], [-3.97, 9.92, 14.56], [-3.97, 7.93, 15.91], [-1.98, 9.92, 15.91], [-1.98, 7.93, 17.26], [-3.97, 9.92, 18.35], [-1.98, 7.93, 20.22], [-3.97, 9.92, 21.31], [-3.97, 7.93, 22.66], [-1.98, 9.92, 22.66], [-1.98, 7.93, 24.01], [-3.97, 9.92, 25.1], [-1.98, 7.93, 26.98], [-3.97, 9.92, 28.08], [-3.98, 7.95, 29.48], [-2.06, 10.0, 29.4], [-1.9, 7.99, 30.66], [-3.95, 9.92, 31.96], [-5.96, 3.97, 6.71], [-0.0, 1.98, 7.84], [-7.93, 3.97, 9.17], [-5.95, 5.95, 9.17], [-5.95, 3.97, 10.51], [0.0, 1.98, 11.59], [-5.95, 3.97, 13.47], [0.0, 1.98, 14.56], [0.0, 0.0, 15.91], [-5.95, 5.95, 15.91], [-5.95, 3.97, 17.26], [0.0, 1.98, 18.35], [-5.95, 3.97, 20.22], [0.0, 1.98, 21.31], [0.0, 0.0, 22.66], [-5.95, 5.95, 22.66], [-5.95, 3.97, 24.01], [0.0, 1.98, 25.1], [-5.95, 3.97, 26.98], [0.05, 1.91, 28.1], [-3.95, 11.89, 29.48], [-5.94, 5.95, 29.71], [-5.93, 3.95, 30.99], [-0.51, 1.72, 32.05], [1.98, 3.97, 6.71], [-0.0, 5.95, 7.84], [0.0, 3.97, 9.17], [1.99, 5.95, 9.17], [1.98, 3.97, 10.51], [0.0, 5.95, 11.59], [1.98, 3.97, 13.47], [0.0, 5.95, 14.56], [0.0, 3.97, 15.91], [1.98, 5.95, 15.91], [1.98, 3.97, 17.26], [0.0, 5.95, 18.35], [1.98, 3.97, 20.22], [0.0, 5.95, 21.31], [0.0, 3.97, 22.66], [1.98, 5.95, 22.66], [1.98, 3.97, 24.01], [0.0, 5.95, 25.1], [1.98, 3.97, 26.98], [0.02, 5.89, 28.12], [0.05, 3.81, 29.42], [2.06, 5.87, 29.42], [1.97, 3.98, 31.0], [-0.11, 5.93, 31.25], [1.98, 7.94, 6.71], [-0.0, 9.92, 7.84], [0.0, 7.93, 9.17], [-1.98, 1.98, 9.17], [1.98, 7.94, 10.51], [-3.97, 1.98, 11.59], [1.98, 7.93, 13.47], [-3.97, 1.98, 14.56], [0.0, 7.93, 15.91], [-1.98, 1.98, 15.91], [1.98, 7.93, 17.26], [-3.97, 1.98, 18.35], [1.98, 7.93, 20.22], [-3.97, 1.98, 21.31], [0.0, 7.93, 22.66], [-1.98, 1.98, 22.66], [1.98, 7.93, 24.01], [-3.97, 1.98, 25.1], [1.98, 7.93, 26.98], [-3.98, 2.04, 28.12], [0.01, 7.93, 29.21], [-1.89, 1.97, 29.28], [1.9, 7.87, 30.69], [-3.87, 2.0, 31.24], [-3.92, 9.94, 45.13], [-4.91, 3.0, 43.89], [-3.42, 8.46, 43.98], [-1.58, 9.07, 44.02], [-3.28, 1.89, 44.01], [-3.92, 9.94, 42.72], [-4.96, 2.98, 41.97], [-3.94, 9.93, 40.77], [-0.47, 9.44, 40.76], [-2.6, 2.11, 40.78], [-2.3, 8.83, 40.76], [-4.93, 2.99, 39.54], [-3.94, 9.93, 38.8], [-4.93, 2.99, 37.58], [-3.44, 8.45, 37.56], [-1.61, 9.06, 37.56], [-3.29, 1.88, 37.57], [-3.94, 9.93, 36.32], [-4.97, 2.97, 35.63], [-3.94, 9.93, 34.31], [-0.48, 9.44, 34.34], [-2.61, 2.15, 34.34], [-2.31, 8.78, 34.23], [-5.08, 3.12, 33.14], [-2.93, 6.97, 45.13], [0.05, 7.96, 43.89], [-2.43, 5.48, 43.98], [-0.59, 6.09, 44.02], [1.68, 6.85, 44.01], [-2.93, 6.97, 42.72], [0.0, 7.94, 41.97], [-2.95, 6.96, 40.77], [0.52, 6.46, 40.76], [2.35, 7.07, 40.78], [-1.31, 5.85, 40.76], [0.03, 7.95, 39.54], [-2.95, 6.96, 38.8], [0.03, 7.95, 37.55], [-2.45, 5.48, 37.58], [-0.62, 6.08, 37.56], [1.66, 6.84, 37.57], [-2.89, 6.99, 36.33], [0.03, 7.95, 35.57], [-2.97, 6.88, 34.32], [0.54, 6.46, 34.34], [2.36, 7.11, 34.24], [-1.3, 5.82, 34.34], [0.04, 7.95, 33.11], [-1.94, 3.99, 45.13], [1.04, 4.99, 43.89], [-1.44, 2.51, 43.98], [0.41, 3.12, 44.02], [-5.26, 7.84, 44.01], [-1.94, 3.99, 42.72], [1.0, 4.97, 41.97], [-1.95, 3.98, 40.77], [1.52, 3.48, 40.76], [-4.59, 8.06, 40.78], [-0.32, 2.88, 40.76], [1.02, 4.97, 39.54], [-1.95, 3.98, 38.8], [1.02, 4.97, 37.58], [-1.46, 2.48, 37.58], [0.37, 3.1, 37.59], [-5.27, 7.83, 37.58], [-1.96, 3.98, 36.41], [1.06, 4.99, 35.63], [-1.96, 3.98, 34.45], [1.54, 3.47, 34.46], [-4.57, 8.04, 34.35], [-0.3, 2.92, 34.54], [1.17, 4.85, 33.15], [-0.95, 1.02, 45.13], [-5.9, 5.98, 43.89], [3.52, 7.47, 43.98], [-6.54, 4.11, 44.02], [-4.27, 4.87, 44.01], [-0.94, 1.02, 42.72], [-5.95, 5.96, 41.97], [-0.96, 1.01, 40.77], [-5.43, 4.48, 40.76], [-3.6, 5.09, 40.78], [-7.26, 3.87, 40.76], [-5.92, 5.96, 39.54], [-0.96, 1.01, 38.8], [-5.92, 5.97, 37.61], [3.5, 7.45, 37.56], [-6.57, 4.09, 37.58], [-4.28, 4.86, 37.59], [-1.02, 0.97, 36.33], [-5.92, 5.97, 35.7], [-0.95, 1.08, 34.33], [-5.46, 4.49, 34.46], [-3.61, 5.04, 34.54], [-7.28, 3.89, 34.35], [-5.93, 5.97, 33.19]], "relaxed_positions_A": [[-1.99, 3.97, 6.71], [-3.97, 5.95, 7.84], [-3.96, 3.97, 9.17], [-1.98, 5.95, 9.17], [-1.98, 3.97, 10.51], [-3.97, 5.95, 11.59], [-1.98, 3.97, 13.47], [-3.97, 5.95, 14.56], [-3.97, 3.97, 15.91], [-1.98, 5.95, 15.91], [-1.98, 3.97, 17.26], [-3.97, 5.95, 18.35], [-1.98, 3.97, 20.22], [-3.97, 5.95, 21.31], [-3.97, 3.97, 22.66], [-1.98, 5.95, 22.66], [-1.98, 3.97, 24.01], [-3.97, 5.95, 25.1], [-1.98, 3.97, 26.98], [-4.0, 6.01, 28.06], [-4.02, 4.11, 29.41], [-2.06, 5.97, 29.28], [-1.98, 3.97, 30.56], [-3.46, 6.24, 32.11], [-1.99, 7.94, 6.71], [-3.97, 9.92, 7.84], [-3.96, 7.93, 9.17], [-1.98, 9.92, 9.17], [-1.98, 7.94, 10.51], [-3.97, 9.92, 11.59], [-1.98, 7.93, 13.47], [-3.97, 9.92, 14.56], [-3.97, 7.93, 15.91], [-1.98, 9.92, 15.91], [-1.98, 7.93, 17.26], [-3.97, 9.92, 18.35], [-1.98, 7.93, 20.22], [-3.97, 9.92, 21.31], [-3.97, 7.93, 22.66], [-1.98, 9.92, 22.66], [-1.98, 7.93, 24.01], [-3.97, 9.92, 25.1], [-1.98, 7.93, 26.98], [-3.97, 9.92, 28.06], [-3.99, 7.95, 29.5], [-2.06, 9.98, 29.41], [-1.9, 7.98, 30.67], [-3.96, 9.92, 32.02], [-5.96, 3.97, 6.71], [-0.0, 1.98, 7.84], [-7.93, 3.97, 9.17], [-5.95, 5.95, 9.17], [-5.95, 3.97, 10.51], [0.0, 1.98, 11.59], [-5.95, 3.97, 13.47], [0.0, 1.98, 14.56], [0.0, 0.0, 15.91], [-5.95, 5.95, 15.91], [-5.95, 3.97, 17.26], [0.0, 1.98, 18.35], [-5.95, 3.97, 20.22], [0.0, 1.98, 21.31], [0.0, 0.0, 22.66], [-5.95, 5.95, 22.66], [-5.95, 3.97, 24.01], [0.0, 1.98, 25.1], [-5.95, 3.97, 26.98], [0.04, 1.93, 28.06], [-3.95, 11.89, 29.5], [-5.95, 5.95, 29.72], [-5.93, 3.94, 30.93], [-0.49, 1.71, 32.11], [1.98, 3.97, 6.71], [-0.0, 5.95, 7.84], [0.0, 3.97, 9.17], [1.99, 5.95, 9.17], [1.98, 3.97, 10.51], [0.0, 5.95, 11.59], [1.98, 3.97, 13.47], [0.0, 5.95, 14.56], [0.0, 3.97, 15.91], [1.98, 5.95, 15.91], [1.98, 3.97, 17.26], [0.0, 5.95, 18.35], [1.98, 3.97, 20.22], [0.0, 5.95, 21.31], [0.0, 3.97, 22.66], [1.98, 5.95, 22.66], [1.98, 3.97, 24.01], [0.0, 5.95, 25.1], [1.98, 3.97, 26.98], [0.01, 5.91, 28.06], [0.05, 3.83, 29.41], [2.05, 5.89, 29.42], [1.97, 4.0, 30.94], [-0.12, 5.91, 31.36], [1.98, 7.94, 6.71], [-0.0, 9.92, 7.84], [0.0, 7.93, 9.17], [-1.98, 1.98, 9.17], [1.98, 7.94, 10.51], [-3.97, 1.98, 11.59], [1.98, 7.93, 13.47], [-3.97, 1.98, 14.56], [0.0, 7.93, 15.91], [-1.98, 1.98, 15.91], [1.98, 7.93, 17.26], [-3.97, 1.98, 18.35], [1.98, 7.93, 20.22], [-3.97, 1.98, 21.31], [0.0, 7.93, 22.66], [-1.98, 1.98, 22.66], [1.98, 7.93, 24.01], [-3.97, 1.98, 25.1], [1.98, 7.93, 26.98], [-3.97, 2.02, 28.06], [0.0, 7.93, 29.23], [-1.9, 1.97, 29.29], [1.9, 7.89, 30.69], [-3.86, 2.02, 31.34], [-3.93, 9.94, 45.18], [-4.91, 3.0, 43.94], [-3.42, 8.45, 44.03], [-1.58, 9.06, 44.07], [-3.28, 1.89, 44.06], [-3.92, 9.94, 42.77], [-4.96, 2.98, 42.02], [-3.94, 9.93, 40.82], [-0.47, 9.43, 40.81], [-2.61, 2.11, 40.83], [-2.3, 8.82, 40.81], [-4.93, 2.98, 39.59], [-3.94, 9.93, 38.85], [-4.94, 2.98, 37.63], [-3.44, 8.44, 37.62], [-1.61, 9.05, 37.62], [-3.3, 1.88, 37.61], [-3.94, 9.93, 36.4], [-4.98, 2.96, 35.68], [-3.94, 9.93, 34.36], [-0.49, 9.43, 34.4], [-2.63, 2.14, 34.4], [-2.31, 8.78, 34.33], [-5.12, 3.08, 33.23], [-2.94, 6.96, 45.18], [0.05, 7.96, 43.94], [-2.43, 5.48, 44.03], [-0.59, 6.09, 44.07], [1.68, 6.85, 44.06], [-2.93, 6.96, 42.77], [-0.0, 7.94, 42.02], [-2.95, 6.95, 40.82], [0.52, 6.46, 40.81], [2.35, 7.07, 40.83], [-1.31, 5.85, 40.81], [0.03, 7.94, 39.59], [-2.95, 6.95, 38.85], [0.02, 7.94, 37.6], [-2.46, 5.48, 37.63], [-0.62, 6.08, 37.61], [1.66, 6.83, 37.62], [-2.9, 6.98, 36.39], [0.03, 7.94, 35.62], [-2.97, 6.89, 34.37], [0.54, 6.46, 34.41], [2.36, 7.1, 34.33], [-1.29, 5.81, 34.4], [0.04, 7.94, 33.18], [-1.94, 3.99, 45.18], [1.04, 4.98, 43.94], [-1.44, 2.5, 44.03], [0.4, 3.11, 44.07], [-5.27, 7.84, 44.06], [-1.94, 3.99, 42.77], [0.99, 4.96, 42.02], [-1.96, 3.98, 40.82], [1.51, 3.48, 40.81], [-4.59, 8.06, 40.83], [-0.32, 2.87, 40.81], [1.02, 4.97, 39.59], [-1.96, 3.98, 38.85], [1.02, 4.97, 37.63], [-1.46, 2.47, 37.63], [0.37, 3.1, 37.64], [-5.28, 7.83, 37.64], [-1.96, 3.98, 36.46], [1.06, 4.99, 35.68], [-1.96, 3.98, 34.54], [1.54, 3.47, 34.51], [-4.57, 8.04, 34.44], [-0.3, 2.92, 34.58], [1.2, 4.87, 33.23], [-0.95, 1.01, 45.18], [-5.9, 5.97, 43.94], [3.52, 7.46, 44.03], [-6.54, 4.11, 44.07], [-4.27, 4.86, 44.06], [-0.95, 1.01, 42.77], [-5.95, 5.95, 42.02], [-0.97, 1.0, 40.82], [-5.43, 4.47, 40.81], [-3.6, 5.08, 40.83], [-7.26, 3.86, 40.81], [-5.92, 5.96, 39.59], [-0.97, 1.0, 38.85], [-5.93, 5.96, 37.65], [3.49, 7.44, 37.62], [-6.58, 4.09, 37.64], [-4.29, 4.86, 37.63], [-1.02, 0.97, 36.39], [-5.93, 5.96, 35.74], [-0.95, 1.06, 34.37], [-5.46, 4.48, 34.51], [-3.62, 5.03, 34.58], [-7.28, 3.88, 34.44], [-5.93, 5.96, 33.27]], "largest_force_eV_per_A": 0.051}, "run_times": ["structure search with the learned potential PET-MAD and D3 (216 atoms): 541 s on 16 vCPUs (AMD EPYC).", "r²SCAN+rVV10 potentials and edges of a bulk crystal in our DFT code (6 atoms): 9 s on 16 vCPUs (Intel Xeon).", "HSE06 band edges of a bulk crystal in our DFT code (6 atoms): 6 s on 16 vCPUs (AMD EPYC).", "r²SCAN+rVV10 relaxation of a slab in our DFT code, 3 runs (96 to 216 atoms): 103 to 1,359 s each on 16 vCPUs (AMD EPYC, Intel Xeon).", "r²SCAN+rVV10 single point of a slab in our DFT code (216 atoms): 438 s on 60 vCPUs (Intel Xeon).", "r²SCAN+rVV10 single point of a slab in our DFT code, 2 runs (96 to 120 atoms): 144 to 976 s each on 16 vCPUs (Intel Xeon)."]}